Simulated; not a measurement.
{"material": "Fm-3m PbS(110) on R-3c PrAlO₃(11-20)", "family": "junctions of semiconductors and insulators", "design": {"substrate": "PrAlO3", "film": "PbS", "fit": 1}, "method": "One abrupt interface between two stoichiometric slabs in vacuum, at 0 K, with the film strained to the substrate. Indices are on the axes of each space group's standard setting. Each crystal was relaxed beforehand in r²SCAN+rVV10 in VASP. The learned potential PET-MAD ranked its faces and endings, and with D3 chose the arrangement, and but for magnetic metals and some other magnets set the film's thinning and inner displacements and each slab's far face, which DFT holds as they are. r²SCAN+rVV10 in our DFT code (PAW, 480 eV, dipole correction) relaxed up to 6 Å on each side of the interface, and the same atoms of each slab alone, for up to three pairs of endings. The values are those of the pair with the highest work of separation less the cost of its two cuts, which is the potential's less what the bare slabs gain in DFT. Band edges are those of the unstrained bulk crystals in HSE06, plus any spin–orbit shift, lined up by the atoms' potentials in each slab's middle, and followed to the interface along any field there. The spin–orbit shifts of PbS are HSE06's own, on that build. They're how far the whole zone's edges move, against the mean potential, when the coupling is turned on. The spin–orbit shifts of PrAlO₃ are from r²SCAN in VASP.", "check_against_measurements": {"summary": "The valence offsets were compared with published measurements on 103 pairs, whatever face was measured, and the conduction offsets on 40, many of them derived from measured gaps. They were 0.91 and 0.93 eV off (root mean square). Half of the valence offsets were within 0.38 eV, but 19 missed by over 1 eV, and the worst by 3.9 eV. Sorted afterwards, those with a face that is said to be made neutral by a partly filled plane, or with a warning of a field, did no better than predicting no change, and those with a gap of over 6 eV were about 1.2 eV off. The work and the dipole are unchecked. About a fifth of the library was added after this comparison: most of its magnets, ordered alloys and semimetals, every crystal of over 24 atoms, and those with Pr, Nd or a noble gas.", "properties": {"valence offset": {"bar": "missed, with a mean error in a change of 0.92 eV, against a bar of 0.35 and 1.76 for predicting no change", "least_change_taken_as_resolved": "0.95 eV"}, "conduction offset": {"bar": "missed, with a mean error in a change of 0.70 eV, against a bar of 0.35 and 1.42 for predicting no change", "least_change_taken_as_resolved": "0.95 eV"}}}, "known_limit": "Our DFT code often warns that a k-mesh, which is shifted off Γ, lacks the crystal's symmetry. For 107 bulk crystals with that warning, the HSE06 gaps were within 0.1 eV of VASP's. Its effect on the slabs is untested.", "warnings": ["The 4f electrons of Pr are held in the core, as for a trivalent atom, by pslibrary's PAW files with an added f projector that was set by agreement with VASP.", "In real PrAlO₃, 4f levels can lie inside this gap, which may then be narrower by over 1 eV, with a higher valence edge, and neither code has them.", "Nothing tests how far the two crystals would react in time, or whether this interface could be grown. Other faces, endings or oxygen contents can give very different values."], "caution": "Some of these results are doubtful; see the notes after them.", "substrate": {"formula": "PrAlO3", "space_group": "R-3c", "lattice_lengths_A": [5.335, 5.335, 12.949], "face": "(11-20)", "cells_in_the_ending": 1, "outer_planes_before_relaxing": "O₂, Pr₂Al₂O at 1.4 Å, O at 1.7 Å, O₄ at 2.8 Å (the cut goes through a plane of O₄, and leaves it partly filled, with O₂)", "on_the_relaxed_bare_face": "each element's outermost atom lies at a depth of 0.0 Å for O, 1.0 Å for Pr and 1.1 Å for Al", "hse06_gap_eV": 5.44, "r2scan_rvv10_gap_without_spin_orbit_coupling_eV": 4.48, "spin_orbit_coupling_included": true, "bare_ionisation_energy_eV": 7.78, "bare_electron_affinity_eV": 2.33}, "film": {"formula": "PbS", "space_group": "Fm-3m", "lattice_lengths_A": [5.944, 5.944, 5.944], "face": "(110)", "cells_in_the_ending": 1, "outer_planes_before_relaxing": "PbS, PbS at 2.1 Å", "on_the_relaxed_bare_face": "each element's outermost atom lies at a depth of 0.0 Å for Pb and 0.1 Å for S", "note": "The lattice lengths are the unstrained crystal's, and the bare levels the strained film's.", "hse06_gap_eV": 0.3, "r2scan_rvv10_gap_without_spin_orbit_coupling_eV": 0.59, "spin_orbit_coupling_included": true, "bare_ionisation_energy_eV": 4.59, "bare_electron_affinity_eV": 4.29}, "fit": "3 cells of PbS(110) on 2 of PrAlO₃(11-20), with [1-1-2] along [2-201], in 79.8 Å² and 206 atoms; the film is strained by +3.6% and +2.7% in the plane and −2.8% along its normal", "values": {"valence_offset_eV": 2.69, "conduction_offset_eV": -2.45, "work_of_separation_J_per_m2": 1.03, "shortest_distance_across_A": 2.31, "interface_dipole_eV": -0.49, "alignment": "straddling (type I), with the lower conduction edge in PbS and the higher valence edge in PbS"}, "standard_errors": {}, "definitions": {"valence_offset_eV": "The film's valence edge less the substrate's.", "conduction_offset_eV": "The film's conduction edge less the substrate's.", "work_of_separation_J_per_m2": "The energy to part the interface into two relaxed slabs, with the film still strained.", "shortest_distance_across_A": "The shortest distance between an atom of the substrate and one of the film.", "interface_dipole_eV": "How far joining raises the film's levels against the substrate's, from where a common vacuum level puts them."}, "search": ["the learned potential PET-MAD, with D3's dispersion, relaxed 32 placings of 2 pairs of endings, and has a work of separation of 0.96 J/m² for this one", "PrAlO₃ ends, before relaxing and in one cell of its face, in O₂, Pr₂Al₂O at 1.4 Å, O at 1.7 Å, O₄ at 2.8 Å (the cut goes through a plane of O₄, and leaves it partly filled, with O₂)", "PbS ends, before relaxing and in one cell of its face, in PbS, PbS at 2.1 Å", "the potential has no spin, and was given La in place of Pr"], "other_endings": ["in the same DFT with PrAlO₃ ending in O₂, Pr₂Al₂O at 1.2 Å, O at 1.4 Å, O₄ at 2.6 Å (the cut goes through a plane of O₄, and leaves it partly filled, with O₂), which ranks 0.18 J/m² behind: valence offset +2.72 eV, conduction offset −2.42 eV, dipole −0.57 eV and work of separation 0.68 J/m², with a bare ionisation energy of 7.88 eV for PrAlO₃ and Pb–O nearest across (its joined cell's furthest atom, of Pb, moved 0.53 Å)"], "bonding": "shortest distance across 2.31 Å (Pb–O, the film's atom first); contacts within 1.17 times their covalent radii and 0.7 Å of both atoms' shortest: Pb–O 5.0 per nm² at 2.31–2.44 Å, S–Pr 6.3 per nm² at 2.86–3.21 Å, Pb–Al 1.3 per nm² at 3.06 Å", "structure": {"cell_A": [[-0.065, 7.521, 0.0], [-10.605, 0.0, 0.0], [0.0, 0.0, 53.76]], "symbols": "O O O Pr Pr Al Al O O O O O O Pr Pr Al Al O O O O O O Pr Pr Al Al O O O O O O Pr Pr Al Al O O O O O O Pr Pr Al Al O O O O O O Pr Pr Al Al O O O O O O Pr Pr Al Al O O O O O O Pr Pr Al Al O O O O O O Pr Pr Al Al O O O O O O Pr Pr Al Al O O O O O O Pr Pr Al Al O O O O O O Pr Pr Al Al O O O O O O Pr Pr Al Al O O O O O O Pr Pr Al Al O O O Pb S Pb S Pb S Pb S Pb S Pb S Pb S Pb S Pb S Pb S Pb S Pb S Pb S Pb S Pb S Pb S Pb S Pb S Pb S Pb S Pb S Pb S Pb S Pb S Pb S Pb S Pb S Pb S Pb S Pb S Pb S Pb S Pb S", "substrate_atoms": 140, "positions_from_the_learned_potential_A": [[-3.65, 0.03, 6.65], [-3.7, 3.76, 6.7], [-5.52, 5.65, 7.47], [-2.75, 5.66, 7.62], [-2.72, 1.89, 7.65], [-5.19, 7.49, 7.75], [-5.19, 3.8, 7.78], [-5.43, 1.87, 7.68], [-1.44, 3.83, 8.87], [-4.09, 7.39, 9.16], [-1.39, 7.47, 8.97], [-4.14, 3.87, 9.25], [-2.69, 1.88, 10.22], [-5.33, 1.87, 10.37], [-5.39, 5.66, 10.41], [-2.67, 3.75, 10.39], [-2.66, 0.01, 10.39], [-2.65, 5.64, 10.55], [-4.01, 0.13, 11.72], [-1.25, 3.62, 11.63], [-3.89, 3.64, 11.87], [-1.36, 0.13, 11.77], [-5.35, 5.64, 12.86], [-2.7, 5.64, 13.08], [-2.67, 1.88, 13.08], [-5.37, 7.52, 13.08], [-5.33, 3.76, 13.08], [-5.32, 1.88, 13.3], [-1.47, 3.92, 14.3], [-3.93, 7.37, 14.3], [-1.28, 7.37, 14.52], [-4.12, 3.92, 14.52], [-2.67, 1.88, 15.52], [-5.32, 1.88, 15.74], [-5.35, 5.64, 15.74], [-2.68, 3.76, 15.74], [-2.72, 7.52, 15.74], [-2.7, 5.64, 15.96], [-4.09, 0.16, 16.97], [-1.25, 3.61, 16.97], [-3.9, 3.61, 17.19], [-1.44, 0.16, 17.19], [-5.35, 5.64, 18.19], [-2.7, 5.64, 18.41], [-2.67, 1.88, 18.41], [-5.37, 7.52, 18.41], [-5.33, 3.76, 18.41], [-5.32, 1.88, 18.63], [-1.44, 3.89, 19.66], [-3.92, 7.38, 19.62], [-1.27, 7.4, 19.89], [-4.08, 3.9, 19.81], [-2.66, 1.88, 20.87], [-5.3, 1.94, 21.09], [-5.34, 5.61, 21.08], [-2.69, 3.75, 21.1], [-2.64, 0.01, 21.12], [-2.67, 5.65, 21.27], [-4.11, 0.08, 22.2], [-1.31, 3.65, 22.33], [-3.99, 3.67, 22.43], [-1.46, 0.16, 22.71], [-5.54, 5.66, 23.58], [-2.71, 5.62, 23.81], [-2.79, 1.89, 24.27], [-5.21, 0.01, 23.58], [-5.29, 3.78, 23.77], [-10.5, 1.9, 23.96], [-4.03, 7.34, 24.87], [-3.97, 3.98, 24.99], [-8.95, 0.03, 6.65], [-9.01, 3.76, 6.7], [-0.22, 5.65, 7.47], [-8.05, 5.66, 7.62], [-8.02, 1.89, 7.65], [-10.5, 7.49, 7.75], [-10.49, 3.8, 7.78], [-0.13, 1.87, 7.68], [-6.74, 3.83, 8.87], [-9.39, 7.39, 9.16], [-6.7, 7.47, 8.97], [-9.44, 3.87, 9.25], [-7.99, 1.88, 10.22], [-0.03, 1.87, 10.37], [-0.09, 5.66, 10.41], [-7.97, 3.75, 10.39], [-7.96, 0.01, 10.39], [-7.95, 5.64, 10.55], [-9.31, 0.13, 11.72], [-6.55, 3.62, 11.63], [-9.2, 3.64, 11.87], [-6.66, 0.13, 11.77], [-10.65, 5.64, 12.86], [-8.0, 5.64, 13.08], [-7.97, 1.88, 13.08], [-10.67, 7.52, 13.08], [-10.64, 3.76, 13.08], [-10.62, 1.88, 13.3], [-6.77, 3.92, 14.3], [-9.23, 7.37, 14.3], [-6.58, 7.37, 14.52], [-9.42, 3.92, 14.52], [-7.97, 1.88, 15.52], [-10.62, 1.88, 15.74], [-10.65, 5.64, 15.74], [-7.99, 3.76, 15.74], [-8.02, 7.52, 15.74], [-8.0, 5.64, 15.96], [-9.39, 0.16, 16.97], [-6.55, 3.61, 16.97], [-9.2, 3.61, 17.19], [-6.74, 0.16, 17.19], [-10.65, 5.64, 18.19], [-8.0, 5.64, 18.41], [-7.97, 1.88, 18.41], [-10.67, 7.52, 18.41], [-10.64, 3.76, 18.41], [-10.62, 1.88, 18.63], [-6.74, 3.87, 19.68], [-9.23, 7.4, 19.62], [-6.59, 7.41, 19.85], [-9.4, 3.88, 19.86], [-7.99, 1.89, 20.98], [-0.07, 1.87, 21.11], [-0.08, 5.63, 21.11], [-8.0, 3.78, 21.1], [-8.03, 7.51, 21.06], [-8.0, 5.64, 21.22], [-9.42, 0.06, 22.25], [-6.64, 3.66, 22.42], [-9.25, 3.72, 22.62], [-6.77, 0.09, 22.58], [-10.64, 5.63, 23.67], [-8.05, 5.69, 23.73], [-7.96, 1.89, 23.67], [-10.5, 0.01, 23.78], [-0.17, 3.74, 23.72], [-5.38, 1.86, 23.87], [-8.91, 0.01, 24.85], [-1.34, 3.73, 25.07], [-9.59, 1.92, 47.11], [-8.08, 4.09, 47.03], [-9.74, 5.53, 45.26], [-0.92, 2.96, 45.34], [-9.73, 1.72, 43.01], [-7.8, 4.5, 42.98], [-9.68, 5.6, 41.03], [-0.82, 3.09, 41.03], [-9.65, 1.84, 38.99], [-7.9, 4.34, 38.99], [-9.68, 5.6, 36.95], [-0.82, 3.09, 36.95], [-9.65, 1.84, 34.9], [-7.9, 4.34, 34.9], [-9.68, 5.6, 32.86], [-0.82, 3.09, 32.86], [-9.57, 1.78, 30.74], [-7.96, 4.53, 30.73], [-9.59, 5.68, 28.81], [-0.84, 2.88, 28.86], [-9.86, 1.57, 26.58], [-7.34, 3.83, 25.8], [-2.55, 4.43, 47.11], [-1.03, 6.6, 47.03], [-2.63, 0.51, 45.26], [-4.48, 5.46, 45.34], [-2.68, 4.23, 43.01], [-0.75, 7.01, 42.98], [-2.57, 0.58, 41.03], [-4.38, 5.6, 41.03], [-2.6, 4.34, 38.99], [-0.85, 6.85, 38.99], [-2.57, 0.58, 36.95], [-4.38, 5.6, 36.95], [-2.6, 4.34, 34.9], [-0.85, 6.85, 34.9], [-2.57, 0.58, 32.86], [-4.38, 5.6, 32.86], [-2.57, 4.14, 30.89], [-0.58, 6.81, 30.75], [-2.51, 0.58, 28.78], [-4.68, 5.7, 28.6], [-2.57, 4.3, 26.93], [-1.28, 7.34, 26.17], [-6.1, 6.94, 47.11], [-4.53, 1.59, 47.03], [-6.18, 3.02, 45.26], [-7.97, 0.45, 45.34], [-6.24, 6.74, 43.01], [-4.24, 1.99, 42.98], [-6.12, 3.09, 41.03], [-7.87, 0.58, 41.03], [-6.16, 6.85, 38.99], [-4.35, 1.84, 38.99], [-6.12, 3.09, 36.95], [-7.87, 0.58, 36.95], [-6.16, 6.85, 34.9], [-4.35, 1.84, 34.9], [-6.12, 3.09, 32.86], [-7.87, 0.58, 32.86], [-6.2, 6.87, 30.78], [-4.26, 1.9, 30.89], [-6.25, 3.25, 28.33], [-7.96, 0.52, 28.66], [-5.69, 7.16, 26.61], [-4.2, 1.91, 27.15]], "relaxed_positions_A": [[-3.65, 0.03, 6.65], [-3.7, 3.76, 6.7], [-5.52, 5.65, 7.47], [-2.75, 5.66, 7.62], [-2.72, 1.89, 7.65], [-5.19, 7.49, 7.75], [-5.19, 3.8, 7.78], [-5.43, 1.87, 7.68], [-1.44, 3.83, 8.87], [-4.09, 7.39, 9.16], [-1.39, 7.47, 8.97], [-4.14, 3.87, 9.25], [-2.69, 1.88, 10.22], [-5.33, 1.87, 10.37], [-5.39, 5.66, 10.41], [-2.67, 3.75, 10.39], [-2.66, 0.01, 10.39], [-2.65, 5.64, 10.55], [-4.01, 0.13, 11.72], [-1.25, 3.62, 11.63], [-3.89, 3.64, 11.87], [-1.36, 0.13, 11.77], [-5.35, 5.64, 12.86], [-2.7, 5.64, 13.08], [-2.67, 1.88, 13.08], [-5.37, 7.52, 13.08], [-5.33, 3.76, 13.08], [-5.32, 1.88, 13.3], [-1.47, 3.92, 14.3], [-3.93, 7.37, 14.3], [-1.28, 7.37, 14.52], [-4.12, 3.92, 14.52], [-2.67, 1.88, 15.52], [-5.32, 1.88, 15.74], [-5.35, 5.64, 15.74], [-2.68, 3.76, 15.74], [-2.72, 7.52, 15.74], [-2.7, 5.64, 15.96], [-4.09, 0.16, 16.97], [-1.25, 3.61, 16.97], [-3.9, 3.61, 17.19], [-1.44, 0.16, 17.19], [-5.35, 5.64, 18.19], [-2.7, 5.64, 18.41], [-2.67, 1.88, 18.41], [-5.37, 7.52, 18.41], [-5.33, 3.76, 18.41], [-5.32, 1.88, 18.63], [-1.47, 3.91, 19.63], [-3.89, 7.36, 19.6], [-1.24, 7.39, 19.92], [-4.11, 3.92, 19.84], [-2.67, 1.88, 20.84], [-5.29, 1.94, 21.08], [-5.35, 5.63, 21.06], [-2.69, 3.75, 21.1], [-2.64, 0.02, 21.12], [-2.66, 5.66, 21.31], [-4.14, 0.09, 22.16], [-1.25, 3.64, 22.27], [-3.93, 3.64, 22.47], [-1.49, 0.22, 22.72], [-5.56, 5.66, 23.54], [-2.69, 5.61, 23.79], [-2.83, 1.89, 24.29], [-5.21, 0.0, 23.56], [-5.27, 3.78, 23.76], [-10.47, 1.92, 23.96], [-4.04, 7.32, 24.84], [-4.0, 4.02, 25.02], [-8.95, 0.03, 6.65], [-9.01, 3.76, 6.7], [-0.22, 5.65, 7.47], [-8.05, 5.66, 7.62], [-8.02, 1.89, 7.65], [-10.5, 7.49, 7.75], [-10.49, 3.8, 7.78], [-0.13, 1.87, 7.68], [-6.74, 3.83, 8.87], [-9.39, 7.39, 9.16], [-6.7, 7.47, 8.97], [-9.44, 3.87, 9.25], [-7.99, 1.88, 10.22], [-0.03, 1.87, 10.37], [-0.09, 5.66, 10.41], [-7.97, 3.75, 10.39], [-7.96, 0.01, 10.39], [-7.95, 5.64, 10.55], [-9.31, 0.13, 11.72], [-6.55, 3.62, 11.63], [-9.2, 3.64, 11.87], [-6.66, 0.13, 11.77], [-10.65, 5.64, 12.86], [-8.0, 5.64, 13.08], [-7.97, 1.88, 13.08], [-10.67, 7.52, 13.08], [-10.64, 3.76, 13.08], [-10.62, 1.88, 13.3], [-6.77, 3.92, 14.3], [-9.23, 7.37, 14.3], [-6.58, 7.37, 14.52], [-9.42, 3.92, 14.52], [-7.97, 1.88, 15.52], [-10.62, 1.88, 15.74], [-10.65, 5.64, 15.74], [-7.99, 3.76, 15.74], [-8.02, 7.52, 15.74], [-8.0, 5.64, 15.96], [-9.39, 0.16, 16.97], [-6.55, 3.61, 16.97], [-9.2, 3.61, 17.19], [-6.74, 0.16, 17.19], [-10.65, 5.64, 18.19], [-8.0, 5.64, 18.41], [-7.97, 1.88, 18.41], [-10.67, 7.52, 18.41], [-10.64, 3.76, 18.41], [-10.62, 1.88, 18.63], [-6.77, 3.89, 19.65], [-9.2, 7.39, 19.59], [-6.57, 7.4, 19.87], [-9.43, 3.9, 19.88], [-8.0, 1.89, 20.95], [-0.08, 1.86, 21.09], [-0.07, 5.62, 21.1], [-7.99, 3.78, 21.09], [-8.03, 7.52, 21.05], [-7.99, 5.64, 21.24], [-9.44, 0.08, 22.22], [-6.59, 3.64, 22.36], [-9.21, 3.73, 22.63], [-6.79, 0.11, 22.58], [-10.66, 5.65, 23.62], [-8.05, 5.71, 23.7], [-7.96, 1.89, 23.63], [-10.51, 0.03, 23.77], [-0.16, 3.73, 23.69], [-5.38, 1.86, 23.87], [-8.91, 0.02, 24.83], [-1.39, 3.77, 25.0], [-9.61, 1.89, 47.05], [-8.1, 4.06, 46.97], [-9.75, 5.49, 45.2], [-0.94, 2.92, 45.28], [-9.74, 1.68, 42.95], [-7.81, 4.46, 42.92], [-9.7, 5.56, 40.97], [-0.84, 3.05, 40.97], [-9.66, 1.8, 38.93], [-7.92, 4.31, 38.93], [-9.7, 5.56, 36.89], [-0.84, 3.05, 36.89], [-9.66, 1.8, 34.85], [-7.92, 4.31, 34.85], [-9.7, 5.56, 32.8], [-0.84, 3.05, 32.8], [-9.57, 1.77, 30.7], [-8.0, 4.43, 30.68], [-9.61, 5.62, 28.78], [-0.84, 2.87, 28.84], [-9.8, 1.5, 26.56], [-7.42, 3.8, 25.73], [-2.56, 4.39, 47.05], [-1.05, 6.56, 46.97], [-2.64, 0.47, 45.2], [-4.49, 5.43, 45.28], [-2.7, 4.19, 42.95], [-0.76, 6.97, 42.92], [-2.58, 0.55, 40.97], [-4.39, 5.56, 40.97], [-2.62, 4.31, 38.93], [-0.87, 6.81, 38.93], [-2.58, 0.55, 36.89], [-4.39, 5.56, 36.89], [-2.62, 4.31, 34.85], [-0.87, 6.81, 34.85], [-2.58, 0.55, 32.8], [-4.39, 5.56, 32.8], [-2.55, 4.13, 30.82], [-0.63, 6.7, 30.69], [-2.5, 0.58, 28.74], [-4.7, 5.69, 28.56], [-2.58, 4.33, 26.9], [-1.3, 7.34, 26.12], [-6.12, 6.9, 47.05], [-4.54, 1.55, 46.97], [-6.2, 2.98, 45.2], [-7.98, 0.41, 45.28], [-6.25, 6.7, 42.95], [-4.26, 1.95, 42.92], [-6.14, 3.05, 40.97], [-7.89, 0.55, 40.97], [-6.17, 6.81, 38.93], [-4.36, 1.8, 38.93], [-6.14, 3.05, 36.89], [-7.89, 0.55, 36.89], [-6.17, 6.81, 34.85], [-4.36, 1.8, 34.85], [-6.14, 3.05, 32.8], [-7.89, 0.55, 32.8], [-6.19, 6.88, 30.74], [-4.32, 1.83, 30.83], [-6.27, 3.25, 28.28], [-7.96, 0.48, 28.64], [-5.68, 7.16, 26.57], [-4.2, 1.9, 27.11]], "largest_force_eV_per_A": 0.035}, "notes_on_the_results": {"warnings": ["PrAlO₃'s bare levels, and so the dipole, are those of its partly filled plane, and may be far from a real surface's. So may the line-up, where the crystals hardly bond.", "Spin–orbit coupling may close or invert PbS's gap, so its edges may be out by a few tenths of an eV.", "The joined cell has rearranged, moving an atom of O in PrAlO₃ by 2.6 Å, and another search could end elsewhere.", "The comparison with measurements had no search of the whole zone, and took every spin–orbit shift from r²SCAN, so it doesn't test how the edges of PbS are found here."]}, "run_times": ["structure search with the learned potential PET-MAD and D3 (206 atoms): 594 s on 16 vCPUs (AMD EPYC).", "r²SCAN+rVV10 potentials and edges of a bulk crystal in our DFT code, 2 runs (2 to 10 atoms): 5 to 10 s each on 16 vCPUs (AMD EPYC).", "HSE06 band edges of a bulk crystal in our DFT code (10 atoms): 59 s on 16 vCPUs (AMD EPYC).", "HSE06 band edges of a bulk crystal in our DFT code (2 atoms): 8 s on 16 vCPUs (AMD EPYC).", "r²SCAN+rVV10 relaxation of a slab in our DFT code, 5 runs (66 to 206 atoms): 89 to 854 s each on 16 vCPUs (AMD EPYC, Intel Xeon).", "r²SCAN+rVV10 single point of a slab in our DFT code, 5 runs (66 to 206 atoms): 83 to 502 s each on 16 vCPUs (AMD EPYC, Intel Xeon).", "HSE06 band edges of PrAlO₃, at listed points and over the zone, in our DFT code (10 atoms): 12 s on 16 vCPUs (Intel Xeon).", "HSE06 band edges of PbS, at listed points and over the zone, in our DFT code (2 atoms): 9 s on 16 vCPUs (AMD EPYC).", "HSE06 band edges of PbS over the zone, without and with spin–orbit coupling, each started from r²SCAN, in our DFT code (2 atoms): 54 s on 16 vCPUs (Intel Xeon)."]}